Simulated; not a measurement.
{"formula": "LiCm(CN2)2", "space_group": "P2_1/m", "property": "magnetic ground state among collinear orders", "method": {"name": "r²SCAN", "program": "dft", "known_error": "On compounds of Ce, Yb and the actinides in our tests, it told rightly whether a magnet has a net moment or is an antiferromagnet in 29 of 41, and gave moments to 30 of 43 that have no magnetic order."}, "notes": ["The moments are spins alone, and a site's is that within a sphere whose radius is about 0.4 of its atom's shortest bond.", "The values with spin–orbit coupling rest on a further run, with no atom moved and the spins started along c. All the others leave it out.", "Nearly all the compounds of Cm from which the hull is built are copies of like elements' compounds, so a missing competing phase is likelier than usual.", "The gap in r²SCAN is typically 20 to 30% too narrow, by our tests.", "With spin–orbit coupling a gap in r²SCAN is usually too narrow, so it needn't be nearer the real one than the gap without."], "caution": "Some of these results are doubtful; see the notes after them.", "values": {"magnetic_order": "antiferromagnetic", "kind_of_order_is_decided_in_this_method": true, "net_moment_μB_per_formula_unit": 0.0, "site_moments_μB": {"Cm": [6.55, -6.55]}, "with_spin_orbit": {"sizes_of_spin_moments_μB": {"Cm": 6.37}}, "without_it_on_the_same_k_points": {"sizes_of_spin_moments_μB": {"Cm": 6.55}}, "list_of_orders": [{"order": "the ground state's order (spins opposed in all of the Cm–Cm pairs at 3.62 Å, half at 4.30 Å, none at 5.40 Å and half at 6.38 Å)", "energy_meV_per_magnetic_atom": -5.7}, {"order": "spins opposed in all of the Cm–Cm pairs at 3.62 Å, half at 4.30 Å, all at 5.40 Å and half at 6.38 Å", "energy_meV_per_magnetic_atom": -5.7}, {"order": "spins opposed in half of the Cm–Cm pairs at 3.62 Å, 3/4 at 4.30 Å, all at 5.40 Å and 3/4 at 6.38 Å", "energy_meV_per_magnetic_atom": -4.1}, {"order": "spins opposed in half of the Cm–Cm pairs at 3.62 Å, 3/4 at 4.30 Å, none at 5.40 Å and 3/4 at 6.38 Å", "energy_meV_per_magnetic_atom": -3.8}, {"order": "parallel spins", "energy_meV_per_magnetic_atom": 0}]}, "structure": {"cell": {"a": 5.404, "b": 3.622, "c": 9.991, "beta": 100.88}, "sites": [["Li", "2e", 0.0852, 0.25, 0.3525], ["Cm", "2e", 0.5272, 0.25, 0.8084], ["C", "2e", 0.7136, 0.25, 0.4708], ["C", "2e", 0.9212, 0.25, 0.1088], ["N", "2e", 0.1471, 0.25, 0.1561], ["N", "2e", 0.6926, 0.25, 0.0666], ["N", "2e", 0.6955, 0.25, 0.3451], ["N", "2e", 0.745, 0.25, 0.5945]], "relaxed_in": "r²SCAN", "starting_structure": "a guess, made by putting other elements into another crystal's structure, with its cell estimated from like compounds, by learned potentials and a fit to DFT's volumes"}, "ground_state": {"method": "r²SCAN", "program": "dft", "energy_above_hull_meV_per_atom": 6}, "notes_on_the_results": {"notes": ["By their coarse meshes of k-points, the list's energies can be several meV off.", "Spins are opposed in all of the Cm–Cm pairs at 3.62 Å and in half at 4.30 Å. The spins form (010) layers 1.8 Å apart, two up and two down.", "This is the lowest state found from 12 collinear starts. The list's distances and energies, per Cm, are from rougher runs with fewer k-points, on the structure relaxed from parallel spins. With the full k-points, and relaxed only where that promised a gain, this state lies 5.7 meV per Cm below parallel spins. Relaxing this order promised next to no gain, so its structure is the one to which the parallel start relaxed. The list leaves out further states, from −2.5 up."]}}